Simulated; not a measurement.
{"property": "ideal shear strength", "host": "Ge", "host_structure": "diamond-cubic", "load": "shear on (1 1 1) along [1 1 -2]", "guest": "Zn on 1 of 16 Ge sites", "cell": "Ge15Zn", "series": ["The ideal strength of diamond-cubic Ge in shear on (1 1 1) along [1 1 -2], with a guest on 1 of 16 Ge sites", "The ideal strength of diamond-cubic Ge in shear on (1 1 1) along [1 1 -2], by its share of Zn on Ge sites"], "definition": "The crystal's (1 1 1) planes, whose normal is z, are sheared evenly towards [1 1 -2], which is x, with its atoms and the other five stresses relaxed. The guests form an ordered, neutral superlattice, whether or not so much would dissolve. Its planes of guests can set the peak, so a random solution's strength may be quite different. The ideal strength is the first peak of the true stress against the engineering strain, along a path that keeps the cell's periodicity and the symmetry that the load leaves. It is an upper bound for a crystal with no defects, and real ones usually fail far below it.", "method": "r²SCAN, PBEsol and RPBE each relaxed the crystal and followed its own path, in VASP 6.6.1 (a patched build), in a cell of 16 atoms with 216 k-points and Gaussian smearing of 0.1 eV. All values are from plane waves to 600 eV and the PAW datasets Ge_d_GW and Zn_GW. Stresses were corrected for the basis's Pulay stress. An optimiser of ours relaxed whatever the load's symmetry leaves free, until what was left should change the stress by about 1% or 0.02 GPa, though a point, even the peak, can be some 6% high where the crystal is about to give way. The highest point was then nudged, within that symmetry, and relaxed again more tightly. A fall of under 2% or 0.1 GPa isn't counted as a peak. The peak is the highest calculated point, so its strain can be off by half a step, and its stress can be about 2% low. HSE06 is a single point at r²SCAN's peak, on 8 k-points. Its stress is the slope of its energy along that path, with r²SCAN's change to the finer mesh added, so it only estimates its own peak. The runs had no spin, and at the highest stress a start from parallel moments found no lower state. With no load, the cell was also relaxed from a shake, which found nothing over 0.015 eV lower. It was then relaxed with each unlike bond of the guest pulled open by 1 Å, which found nothing over 0.01 eV lower. The pure host's path, on its own usual k-mesh, was tested near its highest stress, and further back if it was unstable there. The test took the phonons by finite displacements (Phonopy), at the 16 wavevectors of a supercell of 32 atoms with 64 k-points, and long waves in every direction from the elastic constants under that stress. It misses instabilities at other wavevectors, and any that has healed by that strain. Wavevectors are in the conventional cell's reciprocal vectors. Gaps are those on the k-mesh. There is no spin–orbit coupling, zero-point motion or temperature.", "known_errors": "Values of this sort haven't been checked against measurements. In a sample of cases, a finer k-mesh with less smearing moved most peaks by under 1%, but several metals' by up to 7%. Where a curve pauses, the mesh can also decide whether that pause counts as the first peak, and so change the value severalfold. Single points in a second code, our DFT code, on the same structures gave most peak stresses within 2%, and all over 1 GPa within 6%. Where PBEsol's peak was estimated in the same way as HSE06's, as a test, it missed that functional's own by 1% at the median, but by over 10% in a few cases. With free carriers the first slope is less certain than the peak. On the finer mesh with less smearing it rose by 6% with B in Si, though it didn't move with Si in AlN.", "doubts": ["Some of these results are doubtful; see the notes after them."], "peak_stress_GPa": {"r2SCAN": 5.72, "PBEsol": 4.32, "RPBE": 4.47, "HSE06": 5.69}, "agreement": "The methods span 1.4 GPa, or 28% of their mean size.", "strain_at_the_peak_percent": {"r2SCAN": 35.0, "PBEsol": 24.5, "RPBE": 28.0}, "how_the_path_ends": {"r2SCAN, PBEsol and RPBE": "The stress passes through a smooth peak."}, "earlier_instability": "Whether a distortion that the path forbids sets in earlier wasn't tested. In r²SCAN, in the pure host, no tested phonon or long wave is clearly unstable at a strain of 24.5%, where the stress is 98% of its highest.", "pure_host_peak_stress_on_the_same_k_points_GPa": {"r2SCAN": 6.19, "PBEsol": 4.73, "RPBE": 4.94}, "change_from_the_pure_host_percent": {"r2SCAN": -7.7, "PBEsol": -8.8, "RPBE": -9.5}, "agreement_on_the_change": "The methods agree on the sign. They span 1.8 percentage points, or 21% of their mean size.", "unstrained_crystal": {"space_group": "F-43m (216)", "conventional_cell_to_which_the_indices_refer_as_a_mean_over_the_supercell": {"r2SCAN": {"a_ang": 5.678}, "PBEsol": {"a_ang": 5.67}, "RPBE": {"a_ang": 5.819}}, "volume_that_the_guest_adds_good_to_about_1_r2SCAN_ang3": -0.5, "structure_r2SCAN": {"cell_ang": [[-2.318, 4.015, 6.557], [-2.318, -4.015, 6.557], [4.636, 0.0, 6.557]], "atoms_ang": ["Ge 0.000 0.000 2.424", "Ge 2.301 0.000 3.290", "Ge 2.351 0.000 5.749", "Ge -1.151 -1.993 3.290", "Ge -1.176 -2.036 5.749", "Ge 1.151 -1.993 6.545", "Ge 1.161 -2.012 9.014", "Ge -1.151 1.993 3.290", "Ge -1.176 2.036 5.749", "Ge 1.151 1.993 6.545", "Ge 1.161 2.012 9.014", "Ge -2.301 0.000 6.545", "Ge -2.323 0.000 9.014", "Ge 0.000 0.000 9.835", "Ge 0.000 0.000 12.299", "Zn 0.000 0.000 0.000"]}}, "path_r2SCAN": {"columns": ["strain_percent", "stress_GPa", "energy_meV_per_atom", "volume_change_percent", "strain_along_z_percent", "the_Ge–Zn_bond_that_stretches_most_ang", "gap_eV"], "rows": ["0.0 | 0.0 | 0.0 | 0.0 | 0.0 | 2.424 | 0.0", "1.4 | 0.44 | 0.5 | 0.0 | 0.0 | 2.423 | 0.0", "3.5 | 1.05 | 2.7 | 0.0 | 0.0 | 2.42 | 0.0", "7.0 | 2.02 | 10.4 | -0.1 | 0.0 | 2.417 | 0.0", "10.5 | 2.99 | 23.1 | -0.2 | -0.1 | 2.422 | 0.0", "14.0 | 3.81 | 40.5 | -0.4 | -0.2 | 2.426 | 0.0", "17.5 | 4.56 | 62.2 | -0.6 | -0.3 | 2.438 | 0.0", "21.0 | 5.14 | 87.5 | -0.8 | -0.3 | 2.455 | 0.0", "24.5 | 5.49 | 115.3 | -1.2 | -0.4 | 2.47 | 0.0", "28.0 | 5.67 | 144.6 | -1.7 | -0.5 | 2.488 | 0.0", "31.5 | 5.7 | 174.7 | -2.3 | -0.5 | 2.51 | 0.0", "35.0 | 5.72 | 204.6 | -2.8 | -0.6 | 2.537 | 0.0", "38.5 | 5.59 | 234.5 | -3.5 | -1.0 | 2.564 | 0.0"]}, "path_PBEsol_strain_percent_and_stress_GPa": "0.0 0.0; 1.4 0.39; 3.5 0.93; 7.0 1.78; 10.5 2.62; 14.0 3.28; 17.5 3.84; 21.0 4.18; 24.5 4.32; 28.0 4.26; 31.5 4.22; 35.0 4.04", "path_RPBE_strain_percent_and_stress_GPa": "0.0 0.0; 1.4 0.35; 3.5 0.85; 7.0 1.67; 10.5 2.47; 14.0 3.12; 17.5 3.68; 21.0 4.11; 24.5 4.37; 28.0 4.47; 31.5 4.39; 35.0 4.34", "at_the_highest_stress_r2SCAN": {"space_group": "Cm (8)", "stresses_xx_yy_zz_yz_xz_xy_GPa_tension_positive": [0.02, 0.02, 0.02, 0.0, 5.72, 0.0], "bonds_in_the_cell_with_their_lengths_unstrained_and_here_ang": ["1 Ge–Zn: 2.42 to 2.54", "1 Ge–Zn: 2.42 to 2.53", "4 Ge–Ge: 2.46 to 2.56", "2 Ge–Ge: 2.46 to 2.54", "2 Ge–Ge: 2.47 to 2.55", "4 Ge–Ge: 2.47 to 2.54", "1 Ge–Ge: 2.46 to 2.48", "2 more sets", "2 Ge–Zn: 2.42 to 2.42", "4 Ge–Ge: 2.47 to 2.46", "2 Ge–Ge: 2.46 to 2.40"], "structure": {"cell_ang": [[0.13, 4.206, 6.515], [0.13, -4.206, 6.515], [6.625, 0.0, 6.515]], "atoms_ang": ["Ge 1.002 0.000 2.352", "Ge 3.299 0.000 3.273", "Ge 4.260 0.000 5.555", "Ge 0.043 -2.063 3.312", "Ge 0.894 -2.080 5.728", "Ge 3.324 -2.064 6.540", "Ge 4.309 -2.088 8.884", "Ge 0.043 2.063 3.312", "Ge 0.894 2.080 5.728", "Ge 3.324 2.064 6.540", "Ge 4.309 2.088 8.884", "Ge 0.055 0.000 6.591", "Ge 1.009 0.000 8.959", "Ge 3.391 0.000 9.827", "Ge 4.300 0.000 12.196", "Zn -0.034 0.000 0.043"]}}, "gaps_there_on_HSE06's_mesh_eV": {"HSE06": 0.0, "r2SCAN": 0.0}, "notes_on_the_results": {"doubts": ["HSE06's estimate is rough, since on its coarser k-mesh the same estimate of r²SCAN's own stress is 9% off."]}, "run_times": ["r²SCAN relaxation of the crystal, in VASP, 2 runs (2 atoms): 35 to 154 s each on 16 vCPUs (AMD EPYC).", "r²SCAN relaxations of the crystal with its guest, in VASP (16 atoms): 4,387 s on 32 vCPUs (AMD EPYC).", "r²SCAN relaxation of the crystal, in VASP (16 atoms): 7,819 s on 32 vCPUs (AMD EPYC).", "r²SCAN relaxations along the path, in VASP, 13 runs (16 atoms): 1,404 to 6,146 s each on 32 vCPUs (AMD EPYC, Intel Xeon).", "r²SCAN relaxations along the path, in VASP, 7 runs (2 atoms): 726 to 1,581 s each on 16 vCPUs (AMD EPYC, Intel Xeon).", "r²SCAN phonons and stiffness of the unstrained crystal, in VASP (32 atoms): 3,230 s on 32 vCPUs (AMD EPYC).", "r²SCAN phonons and stiffness of the strained crystal, in VASP (32 atoms): 5,854 s on 32 vCPUs (Intel Xeon).", "r²SCAN single point at the peak, and a trial of moments, in VASP (16 atoms): 1,429 s on 32 vCPUs (AMD EPYC).", "HSE06 single point at the peak, in VASP (16 atoms): 2,831 s on 32 vCPUs (AMD EPYC).", "r²SCAN single point at the peak, in VASP (16 atoms): 108 s on 32 vCPUs (Intel Xeon).", "PBEsol relaxation of the crystal, in VASP (16 atoms): 269 s on 32 vCPUs (AMD EPYC).", "PBEsol relaxations along the path, in VASP, 8 runs (16 atoms): 1,276 to 3,356 s each on 32 vCPUs (AMD EPYC, Intel Xeon).", "PBEsol relaxation of the crystal, in VASP (2 atoms): 47 s on 16 vCPUs (AMD EPYC).", "PBEsol relaxations along the path, in VASP (2 atoms): 526 s on 16 vCPUs (AMD EPYC).", "RPBE relaxation of the crystal, in VASP (16 atoms): 552 s on 32 vCPUs (AMD EPYC).", "RPBE relaxations along the path, in VASP, 8 runs (16 atoms): 1,234 to 5,835 s each on 32 vCPUs (AMD EPYC, Intel Xeon).", "RPBE relaxation of the crystal, in VASP (2 atoms): 286 s on 16 vCPUs (AMD EPYC).", "RPBE relaxations along the path, in VASP (2 atoms): 551 s on 16 vCPUs (AMD EPYC)."]}